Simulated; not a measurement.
{"formula": "Fr3KTe2", "space_group": "P-4m2", "property": "relaxed structure and formation energy", "method": {"name": "r²SCAN+rVV10", "program": "dft", "known_error": "On compounds with a large volume per atom in our tests, it missed measured formation enthalpies by 0.06 eV per atom and volumes by 1.7% on average."}, "notes": ["A learned potential took the relaxation's first steps, and DFT finished it. No distortion of lower symmetry was looked for, except any that an order of spins or orbitals brings, so the crystal may be unstable against one.", "The values with spin–orbit coupling rest on a further run, with no atom moved. All the others leave it out.", "The hull is built from a list of measured and predicted phases of these elements, in the same method. Most of those were relaxed by a learned potential and then loosely by DFT, which in a few left the potential's cell as it was.", "A label such as Fr1 counts that element's sites, in the structure's order.", "The formation energy is relative to bcc Fr (a calculated form, as the solid has never been made), bcc K and trigonal Te.", "Our list of phases has no other structure of this formula, so none was compared.", "Nearly all the compounds of Fr from which the hull is built are copies of like elements' compounds, so a missing competing phase is likelier than usual.", "Francium has no stable isotope, so this crystal is radioactive.", "The gap in r²SCAN+rVV10 is typically 20 to 30% too narrow, by our tests."], "structure": {"cell": {"a": 6.248, "c": 8.819}, "sites": [["Fr", "1a", 0, 0, 0], ["Fr", "1b", 0.5, 0.5, 0], ["Fr", "1c", 0.5, 0.5, 0.5], ["K", "1d", 0, 0, 0.5], ["Te", "2g", 0, 0.5, 0.2626]], "relaxed_in": "r²SCAN+rVV10", "before_relaxation": {"source": "a guess, made by putting other elements into another crystal's structure, with its cell estimated from like compounds, by learned potentials and a fit to DFT's volumes", "space_group": "P-4m2", "cell": {"a": 6.326, "c": 8.943}, "sites": [["Fr", "1a", 0, 0, 0], ["Fr", "1b", 0.5, 0.5, 0], ["Fr", "1c", 0.5, 0.5, 0.5], ["K", "1d", 0, 0, 0.5], ["Te", "2g", 0, 0.5, 0.2628]]}}, "values": {"formation_energy_eV_per_atom": -1.134, "energy_above_hull_meV_per_atom": 70, "band_gap_eV": 1.59, "gap_is_direct": false, "least_direct_gap_eV": 1.74, "density_g_per_cm3": 4.65, "volume_Å3_per_atom": 57.38, "magnetic_order": "none", "formation_energy_with_spin_orbit_eV_per_atom": -1.139, "band_gap_with_spin_orbit_eV": 1.57, "least_direct_gap_with_spin_orbit_eV": 1.64, "dimensions_of_bonding": 3, "is_polar": false, "nearest_neighbours_Å": {"Fr–Te": 3.76, "K–Te": 3.76}, "neighbours": {"Fr1": "4 Te at 3.89 Å [FrTe₄ tetrahedron]", "Fr2": "4 Te at 3.89 Å [FrTe₄ tetrahedron]", "Fr3": "4 Te at 3.76 Å [FrTe₄ tetrahedron]", "K": "4 Te at 3.76 Å [KTe₄ tetrahedron]", "Te": "6 Fr (2 at 3.76 and 4 at 3.89 Å) and 2 K at 3.76 Å"}, "lowest_mixture_of_other_formulas": [{"formula": "Fr2Te", "space_group": "Pnma", "share_of_atoms": 0.5, "formation_energy_eV_per_atom": -1.177, "structure_is_by_analogy": true}, {"formula": "FrKTe", "space_group": "Pnma", "share_of_atoms": 0.5, "formation_energy_eV_per_atom": -1.231, "structure_is_by_analogy": true}], "energy_above_that_mixture_meV_per_atom": 70}, "notes_on_the_results": {"notes": ["The relaxed crystal is itself among the listed phases, one built by analogy with a form of Cs₃KTe₂.", "No moments survive from a start with parallel spins.", "The band gap is indirect, from M to Γ. The least direct gap lies at Γ."]}, "run_times": {"relaxation_and_ground_state": ["The learned potential PET-MAD, first guess at the structure, which DFT may not use (6 atoms): 11 s on 4 vCPUs (AMD EPYC).", "r²SCAN+rVV10 single point, 2 runs (6 atoms, 36 k-points): 18 s and 60 s (spin-polarised) on 4 vCPUs (Intel Xeon).", "r²SCAN+rVV10 relaxation, 2 runs (6 atoms): 78 s (108 k-points, 2 steps) and 1.9 min (36 k-points, 7 steps) on 4 vCPUs (Intel Xeon).", "r²SCAN+rVV10 single point with band energies, 3 runs (6 atoms, 36 k-points): from 23 s (bands at 7 k-points) to 39 s (bands at 42 k-points) on 4 vCPUs (Intel Xeon), summing to 91 s.", "r²SCAN+rVV10+SOC single point with band energies (6 atoms, 36 k-points, bands at 11 k-points): 52 s on 16 vCPUs (Intel Xeon).", "Together these used 39 vCPU-minutes."]}}